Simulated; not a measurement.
{"material": "perovskite BaTiO₃ with 2 La for Ba and 2 Sc for Ti in 8 formula units, with its cations in a quasi-random order, stress-free", "wanted": "its energy against competing phases", "series": ["perovskite ATiO₃ with 2 La for A and 2 Sc for Ti in 8 formula units, with its cations in a quasi-random order, stress-free: A changes", "perovskite BaTiO₃ with 2 La for Ba and 2 M for Ti in 8 formula units, with its cations in a quasi-random order, stress-free: M changes", "perovskite BaTiO₃ with 2 La for Ba in 8 formula units, made neutral, with its cations in a quasi-random order, stress-free: what makes it neutral changes", "perovskite BaTiO₃ with n times 1 La for Ba and 1 Sc for Ti, with its cations in a quasi-random order, stress-free: the share changes", "perovskite BaTiO₃ with 2 M for Ba and 2 Sc for Ti in 8 formula units, with its cations in a quasi-random order, stress-free: M changes"], "method": "Plane-wave PAW DFT in VASP 6.6.1 (a patched build, r10), at 0 K and without spin, in a neutral periodic cell, Ba₆La₂Ti₆Sc₂O₂₄. It has a cutoff of 600 eV, mostly the GW potentials, a correction for Pulay stress, and 8 k-points, moved a quarter of a step off Γ. Its cations' order is the one in that cell whose pair correlations are nearest to a random alloy's. The learned potential PET-MAD searched for distortions from 34 shaken starts, and PBEsol relaxed its lowest 3 minima and went on from the lowest. As the cell repeats, its added La and Sc atoms form endless rows of sites under 4 Å apart. Each functional relaxed the atoms and the lattice itself, and went on downhill wherever a vibration at Γ was unstable, alone or with a strain, whose stiffness was taken from the learned potential. So only distortions with this cell's period were tried. Each other phase has its own search and relaxations, in a cell and on a k-mesh of its own. HSE06's energies are for the r²SCAN+rVV10 structures, as PBEsol's on a fine k-mesh plus the hybrid's change from it on a coarse one.", "definitions": "A formula unit is that of the undoped host, BaTiO₃, with its share of any added or missing atoms. Energies have no zero-point or thermal part, and no surfaces. A cell's framework is the bonds of the cations on Ti's sites, up to 1.3 times each one's mean length. The cell counts as its phase while it keeps most of the ideal framework's bonds, gains few others, and keeps roughly its shape, so it may be tilted, distorted, or rebuilt around a dopant. Coordinations are Hoppe's effective ones. Other compounds of these elements, which weren't tried, may lie lower.", "known_errors": ["These energies have no check against measurements for such oxides.", "In four cases, finer k-meshes moved these energies by up to 1.5 meV per formula unit (6% of that difference), and HSE06's by up to 4 meV (1% of that one).", "A doped cell is one arrangement, and not an average over them. So the arrangement, and the cell's shape, can decide the sign of a change, and of a trend with the share.", "The learned potential slightly favours polar forms. Of the first 135 cells that were searched again from another seed, two ended lower, by 1 and 4 meV per formula unit. "], "a_formula_unit_could_split_into": {"perovskite BaTiO₃": 0.75, "perovskite LaScO₃": 0.25}, "its energy over the compounds into which it could split, in meV per formula unit": {"r²SCAN+rVV10": 2.3, "PBEsol": 25.7, "LDA": 21.6, "HSE06": 6.6, "methods_agree_on_the_sign": "yes"}, "each_phase_in_r²SCAN+rVV10": {"perovskite": {"space_group": "Cm", "a_b_c_A": [4.017, 4.011, 4.011], "volume_per_formula_unit_A3": 64.62, "mean_bond_A_and_coordination": {"La": [2.706, 10.8], "Ba": [2.86, 11.8], "Ti": [1.945, 5.3], "Sc": [2.072, 5.9]}, "framework's_bonds": {"ideal": 48, "lost": 0, "new": 0}, "largest_shift_from_an_ideal_site_A": 0.21, "HSE06_gap_eV": 3.89}, "perovskite BaTiO₃": {"space_group": "R3m", "a_b_c_A": [4.005, 4.005, 4.007], "volume_per_formula_unit_A3": 64.27, "mean_bond_A_and_coordination": {"Ba": [2.829, 11.9], "Ti": [1.952, 5.1]}, "framework's_bonds": {"ideal": 24, "lost": 0, "new": 0}, "largest_shift_from_an_ideal_site_A": 0.19, "HSE06_gap_eV": 3.87}, "perovskite LaScO₃": {"space_group": "Pnma", "a_b_c_A": [4.045, 4.045, 4.036], "volume_per_formula_unit_A3": 66.01, "mean_bond_A_and_coordination": {"La": [2.518, 6.6], "Sc": [2.098, 6.0]}, "framework's_bonds": {"ideal": 24, "lost": 0, "new": 0}, "largest_shift_from_an_ideal_site_A": 0.58, "HSE06_gap_eV": 5.87}}, "run_times": ["a search with the learned potential PET-MAD, 3 runs (20 to 40 atoms): 70 to 347 s each on 16 vCPUs (AMD EPYC).", "PBEsol relaxation in VASP, 5 runs (40 atoms): 405 to 1,220 s each on 32 vCPUs (AMD EPYC, Intel Xeon).", "PBEsol forces on displaced atoms in VASP, 4 runs (40 atoms): 1,892 to 2,962 s each on 32 vCPUs (AMD EPYC).", "r²SCAN+rVV10 relaxation in VASP, 2 runs (40 atoms): 896 to 1,468 s each on 32 vCPUs (AMD EPYC).", "PBEsol permittivity and Born charges by perturbation theory in VASP, 2 runs (40 atoms): 3,851 to 4,106 s each on 32 vCPUs (AMD EPYC, Intel Xeon).", "r²SCAN+rVV10 forces on displaced atoms in VASP, 4 runs (40 atoms): 975 to 1,958 s each on 32 vCPUs (AMD EPYC, Intel Xeon).", "r²SCAN+rVV10 relaxation under constant forces in VASP, 3 runs (40 atoms): 1,090 to 2,361 s each on 32 vCPUs (AMD EPYC, Intel Xeon).", "r²SCAN+rVV10 levels on a fine mesh in VASP (40 atoms): 860 s on 32 vCPUs (AMD EPYC).", "PBEsol relaxation under constant forces in VASP, 3 runs (40 atoms): 611 to 1,233 s each on 32 vCPUs (AMD EPYC, Intel Xeon).", "PBEsol levels on a fine mesh in VASP, 2 runs (40 atoms): 770 to 1,072 s each on 32 vCPUs (AMD EPYC, Intel Xeon).", "LDA relaxation in VASP (40 atoms): 636 s on 32 vCPUs (Intel Xeon).", "LDA forces on displaced atoms in VASP, 3 runs (40 atoms): 320 to 2,018 s each on 32 vCPUs (AMD EPYC).", "LDA permittivity and Born charges by perturbation theory in VASP (40 atoms): 2,111 s on 32 vCPUs (AMD EPYC).", "LDA relaxation under constant forces in VASP, 3 runs (40 atoms): 446 to 1,270 s each on 32 vCPUs (AMD EPYC).", "LDA levels on a fine mesh in VASP (40 atoms): 417 s on 32 vCPUs (Intel Xeon).", "HSE06 single point in VASP, 3 runs (20 to 40 atoms): 379 to 1,347 s each on 32 vCPUs (AMD EPYC).", "dielectric-dependent hybrid single point in VASP (40 atoms): 832 s on 32 vCPUs (AMD EPYC).", "PBEsol relaxation in VASP, 6 runs (20 atoms): 166 to 726 s each on 16 vCPUs (AMD EPYC, Intel Xeon).", "PBEsol forces on displaced atoms in VASP, 4 runs (20 atoms): 767 to 1,097 s each on 16 vCPUs (AMD EPYC).", "r²SCAN+rVV10 relaxation in VASP, 2 runs (20 atoms): 628 to 643 s each on 16 vCPUs (AMD EPYC, Intel Xeon).", "PBEsol permittivity and Born charges by perturbation theory in VASP, 2 runs (20 atoms): 1,120 to 2,696 s each on 16 vCPUs (AMD EPYC, Intel Xeon).", "r²SCAN+rVV10 forces on displaced atoms in VASP, 4 runs (20 atoms): 716 to 1,093 s each on 16 vCPUs (AMD EPYC, Intel Xeon).", "LDA relaxation in VASP, 2 runs (20 atoms): 174 to 294 s each on 16 vCPUs (AMD EPYC, Intel Xeon).", "LDA forces on displaced atoms in VASP, 2 runs (20 atoms): 513 to 547 s each on 16 vCPUs (AMD EPYC).", "PBEsol levels on a fine mesh in VASP, 2 runs (20 atoms): 169 to 291 s each on 16 vCPUs (AMD EPYC)."]}